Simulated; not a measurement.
{"formula": "Zr2Nb2Au", "space_group": "I4/mmm", "property": "plasma frequency and Fermi velocity", "method": {"name": "r²SCAN", "program": "The DFT code and BoltzTraP2 26.3.1", "known_error": "In our tests on 28 metals, its plasma frequencies missed the measured ones by 13% in the median and were mostly too high, most of all in the magnets Fe and FeSn, at 1.7 and 2.6 times the measured."}, "notes": ["BoltzTraP2 interpolated the bands from 525 irreducible k-points. The sums over the Fermi surface are at 300 K, without spin–orbit coupling. The plasma frequency is Drude's, unscreened. All electrons are taken to have one mean free path λ, which isn't calculated. Correlations that make electrons heavier are left out."], "values": {"plasma_frequency_eV": 4.34, "rms_fermi_velocity_1e5_m_per_s": 4.08, "resistivity_times_mean_free_path_1e-16_ohm_m2": 11.2, "lowest_plasma_frequency_eV": 3.5, "highest_plasma_frequency_eV": 4.7, "resistivity_times_mean_free_path_along_best_axis_1e-16_ohm_m2": 9.41, "resistivity_times_mean_free_path_along_worst_axis_1e-16_ohm_m2": 17.9}, "structure": {"cell": {"a": 3.408, "c": 16.866}, "sites": [["Zr", "4e", 0, 0, 0.3975], ["Nb", "4e", 0, 0, 0.2056], ["Au", "2a", 0, 0, 0]], "relaxed_in": "r²SCAN", "starting_structure": "a guess, made by putting other elements into another crystal's structure, and relaxing or resizing it with learned potentials"}, "ground_state": {"method": "r²SCAN", "program": "dft", "energy_above_hull_meV_per_atom": 2, "magnetic_order": "none"}, "notes_on_the_results": {"notes": ["The plasma frequency is 4.70 eV in the ab plane and 3.50 along c, with a root mean square of 4.34. On their own k-mesh, these sums have 0.85 states per eV and atom at the Fermi level.", "The resistivity times λ is 9.41 × 10⁻¹⁶ Ω m² in the ab plane and 17.9 along c, with a harmonic mean of 11.2."]}, "run_times": {"this_property": ["r²SCAN single point with band energies, 4 runs (5 atoms, 512 k-points): from 12 s (bands at 198 k-points) to 20 s (bands at 320 k-points) on 4 vCPUs (AMD EPYC), summing to 63 s.", "r²SCAN single point with band energies (5 atoms, 512 k-points, bands at 525 k-points): 12 s on 16 vCPUs (AMD EPYC).", "BoltzTraP2, band interpolation and Boltzmann transport, 3 runs (5 atoms, 6 bands): from 4 s (87 irreducible k-points) to 6 s (525 irreducible k-points) on 4 vCPUs (AMD EPYC), summing to 15 s.", "Together these used 8.4 vCPU-minutes."]}}